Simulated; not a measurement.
{"material": "P6/mmm YSi₂(11-20) on Pnma TaVO₅(010)", "family": "metals on semiconductors and insulators", "design": {"substrate": "TaVO5", "film": "YSi2 P6/mmm", "fit": 1}, "method": "One abrupt interface between two stoichiometric slabs in vacuum, at 0 K, with the film strained to the substrate. Indices are on the axes of each space group's standard setting. Each crystal was relaxed beforehand in r²SCAN+rVV10 in VASP. The learned potential PET-MAD ranked its faces and endings, and with D3 chose the arrangement, and but for magnetic metals and some other magnets set the film's thinning and inner displacements and each slab's far face, which DFT holds as they are. r²SCAN+rVV10 in our DFT code (PAW, 480 eV, dipole correction) relaxed up to 6 Å on each side of the interface, and the same atoms of each slab alone, for up to three pairs of endings. The values are those of the pair with the highest work of separation less the cost of its two cuts, which is the potential's less what the bare slabs gain in DFT. Band edges are those of the unstrained bulk crystals in HSE06, plus any spin–orbit shift from r²SCAN in VASP, lined up by the atoms' potentials in each slab's middle, and followed to the interface along any field there.", "check_against_measurements": {"summary": "The barriers were compared with published measurements on 249 pairs, whatever face was measured and with a pair's two barriers related by its measured gap, and were 0.45 eV off for electrons and 0.53 for holes (root mean square), with the largest misses on wide gaps. Their differences between two substrates under one metal beat predicting none, though for electrons only narrowly without the gaps of over 5 eV, but those between two metals on one substrate didn't: they were 0.44 eV off against 0.38, though 70% of those measured at 0.2 eV or more had the right sign. The works were compared with those of 62 pairs, mostly from liquid drops on ceramics or glass and then raised by 28% (the median by which the solid metals' calculated surface energies exceed their liquids' measured surface tensions), and were 0.76 J/m² too high on average, most of all on nitrides, SiC and diamond, and their differences were worse than predicting none (1.04 against 0.54 J/m²). The dipole is unchecked. Where two metals' barriers were calculated to differ by 0.65 eV or more, the measured difference was typically a third of that, so a ranking of metals is the calculation's, and may not hold in real contacts. The 25 electron barriers that were calculated at 0.6 eV or less, with 1.5 eV or more for holes, were 0.5 eV too low on average. About a fifth of the library was added after this comparison: most of its magnets, ordered alloys and semimetals, every crystal of over 24 atoms, and those with Pr, Nd or a noble gas. Eleven electron barriers with those metals, seven of them Cr's, were then 0.77 eV off, or 0.43 without Cr on BN, which was 2.2 eV too low. Three more were stopped unfinished.", "properties": {"electron barrier": {"bar": "missed, with an error in a change of substrate of 0.63 eV, against a bar of 0.40 and 1.31 for predicting no change", "least_change_taken_as_resolved": "0.65 eV"}, "hole barrier": {"bar": "missed, with an error in a change of substrate of 0.80 eV, against a bar of 0.40 and 1.71 for predicting no change", "least_change_taken_as_resolved": "0.8 eV"}}, "failed": {"a barrier's change between two metals on one substrate": "an error of 0.44 eV, against a bar of 0.40 and 0.38 for predicting no change", "work of separation": "an error in a change of 1.04 J/m², against a bar of 0.45 and 0.54 for predicting no change"}}, "known_limit": "Against measurements of liquid metals on crystals with a gap, this method's works of separation did worse than predicting no change. They are those of ideal, clean faces, and can be many times the measured ones, above all on diamond, SiC and nitrides.", "warnings": ["Only those faces of TaVO₅ that have small cells were tried, so it may have one of lower energy.", "Nothing tests how far the two crystals would react in time, or whether this interface could be grown. Other faces, endings or oxygen contents can give very different values."], "caution": "Some of these results are doubtful; see the notes after them.", "substrate": {"formula": "TaVO5", "space_group": "Pnma", "lattice_lengths_A": [11.886, 5.54, 6.951], "face": "(010)", "cells_in_the_ending": 1, "outer_planes_before_relaxing": "O₃, Ta₂V₂O₄ at 1.4 Å, O₆ at 2.8 Å (the cut goes through a plane of O₆, and leaves it partly filled, with O₃)", "on_the_relaxed_bare_face": "each element's outermost atom lies at a depth of 0.0 Å for O, 1.5 Å for V and 1.6 Å for Ta", "hse06_gap_eV": 3.5, "r2scan_rvv10_gap_without_spin_orbit_coupling_eV": 2.52, "spin_orbit_coupling_included": true, "bare_ionisation_energy_eV": 9.57, "bare_electron_affinity_eV": 6.07}, "film": {"formula": "YSi2", "space_group": "P6/mmm", "lattice_lengths_A": [4.067, 4.067, 3.975], "face": "(11-20)", "cells_in_the_ending": 1, "outer_planes_before_relaxing": "YSi₂, YSi₂ at 2.0 Å", "on_the_relaxed_bare_face": "each element's outermost atom lies at a depth of 0.0 Å for Si and 0.2 Å for Y", "note": "The lattice lengths are the unstrained crystal's, and the bare levels the strained film's.", "bare_work_function_eV": 3.76}, "fit": "3 cells of YSi₂(11-20) on 1 of TaVO₅(010), with [1-100] along [001], in 82.6 Å² and 152 atoms; the film is strained by −0.3% and −1.3% in the plane and +1.3% along its normal", "values": {"electron_barrier_eV": -0.0, "hole_barrier_eV": 3.5, "work_of_separation_J_per_m2": 1.15, "shortest_distance_across_A": 1.71, "interface_dipole_eV": -2.31}, "standard_errors": {"electron_barrier_eV": 0.2, "hole_barrier_eV": 0.2, "interface_dipole_eV": 0.2}, "definitions": {"electron_barrier_eV": "The substrate's conduction edge less the Fermi level.", "hole_barrier_eV": "The Fermi level less the substrate's valence edge.", "work_of_separation_J_per_m2": "The energy to part the interface into two relaxed slabs, with the film still strained.", "shortest_distance_across_A": "The shortest distance between an atom of the substrate and one of the film.", "interface_dipole_eV": "How far joining raises the film's levels against the substrate's, from where a common vacuum level puts them.", "standard_errors": "Rough allowances for tied endings, a field in a slab, charge in r²SCAN's bands or a semimetal's gap on the k-mesh. They aren't statistical, and leave out the method's own error."}, "search": ["the learned potential PET-MAD, with D3's dispersion, relaxed 32 placings, and has a work of separation of 1.35 J/m² for this one", "TaVO₅ ends, before relaxing and in one cell of its face, in O₃, Ta₂V₂O₄ at 1.4 Å, O₆ at 2.8 Å (the cut goes through a plane of O₆, and leaves it partly filled, with O₃)", "YSi₂ ends, before relaxing and in one cell of its face, in YSi₂, YSi₂ at 2.0 Å"], "other_endings": [], "bonding": "shortest distance across 1.71 Å (Si–O, the film's atom first); contacts within 1.17 times their covalent radii and 0.7 Å of both atoms' shortest: Si–O 1.2 per nm² at 1.71 Å, Y–O 6.1 per nm² at 2.17–2.78 Å, Si–Ta 1.2 per nm² at 2.65 Å", "structure": {"cell_A": [[6.951, 0.0, 0.0], [0.0, 11.886, 0.0], [0.0, 0.0, 44.8]], "symbols": "O O O Ta Ta V V O O O O O O O O O O Ta Ta V V O O O O O O O O O O Ta Ta V V O O O O O O O O O O Ta Ta V V O O O O O O O O O O Ta Ta V V O O O O O O O O O O Ta Ta V V O O O O O O O O O O Ta Ta V V O O O O O O O Y Si Si Y Si Si Y Si Si Y Si Si Y Si Si Y Si Si Y Si Si Y Si Si Y Si Si Y Si Si Y Si Si Y Si Si Y Si Si Y Si Si Y Si Si Y Si Si Y Si Si Y Si Si", "substrate_atoms": 98, "positions_from_the_learned_potential_A": [[5.65, 4.47, 7.09], [4.53, 10.28, 7.02], [3.22, 6.56, 6.7], [1.22, 0.95, 8.62], [2.49, 6.73, 8.25], [6.74, 4.22, 8.19], [3.51, 10.29, 8.21], [0.46, 2.47, 7.87], [2.83, 8.71, 8.41], [1.06, 5.39, 8.01], [2.18, 11.52, 7.72], [2.55, 1.63, 9.67], [0.97, 7.41, 9.69], [6.91, 0.14, 9.64], [3.63, 5.9, 9.52], [4.41, 10.78, 9.67], [5.96, 4.43, 9.75], [5.76, 11.17, 11.04], [4.68, 5.32, 11.0], [0.19, 7.84, 11.05], [3.41, 1.96, 11.19], [6.76, 9.56, 10.94], [3.6, 3.61, 11.2], [5.64, 6.99, 11.1], [4.86, 1.13, 11.2], [5.87, 4.49, 12.4], [4.56, 10.44, 12.4], [3.48, 5.94, 12.41], [0.0, 0.0, 12.41], [1.08, 7.39, 12.42], [2.4, 1.45, 12.42], [1.1, 0.69, 13.8], [2.38, 6.64, 13.8], [6.76, 4.11, 13.8], [3.67, 10.05, 13.8], [0.18, 2.42, 13.8], [3.3, 8.37, 13.8], [1.27, 4.99, 13.8], [2.21, 10.93, 13.8], [2.4, 1.45, 15.17], [1.08, 7.39, 15.17], [0.0, 0.0, 15.18], [3.48, 5.94, 15.18], [4.56, 10.44, 15.19], [5.87, 4.49, 15.19], [5.85, 11.19, 16.57], [4.57, 5.25, 16.57], [0.19, 7.78, 16.57], [3.28, 1.84, 16.57], [6.77, 9.46, 16.57], [3.65, 3.52, 16.57], [5.68, 6.9, 16.57], [4.74, 0.95, 16.57], [5.87, 4.49, 17.94], [4.56, 10.44, 17.94], [3.48, 5.94, 17.95], [0.0, 0.0, 17.95], [1.08, 7.39, 17.96], [2.4, 1.45, 17.96], [1.1, 0.69, 19.34], [2.38, 6.64, 19.34], [6.76, 4.11, 19.34], [3.67, 10.05, 19.34], [0.18, 2.42, 19.34], [3.3, 8.37, 19.34], [1.27, 4.99, 19.34], [2.21, 10.93, 19.34], [2.4, 1.49, 20.76], [1.08, 7.36, 20.84], [0.06, 0.05, 20.88], [3.45, 6.04, 20.86], [4.62, 10.43, 20.72], [5.83, 4.57, 20.71], [5.81, 11.14, 22.07], [4.66, 5.26, 22.04], [0.26, 7.8, 22.21], [3.3, 1.88, 22.1], [6.86, 9.47, 22.16], [3.7, 3.55, 22.12], [5.77, 6.9, 22.31], [4.67, 0.88, 22.18], [6.03, 4.39, 23.35], [4.45, 10.11, 23.37], [3.64, 5.81, 23.74], [6.6, 11.77, 23.78], [1.28, 7.51, 23.65], [2.36, 1.56, 23.56], [1.06, 0.7, 24.61], [2.42, 6.55, 24.83], [6.64, 4.09, 24.87], [3.58, 10.03, 24.79], [0.2, 2.42, 24.93], [3.33, 8.29, 25.38], [1.12, 5.16, 25.07], [2.12, 10.93, 24.57], [2.94, 6.13, 26.78], [4.44, 10.84, 25.98], [5.39, 4.39, 25.94], [0.91, 4.1, 37.83], [5.59, 6.08, 38.1], [3.18, 6.07, 38.1], [4.39, 4.1, 36.03], [2.1, 6.08, 36.01], [6.67, 6.08, 36.01], [0.91, 4.1, 33.96], [5.54, 6.08, 33.97], [3.23, 6.08, 33.97], [4.39, 4.1, 31.96], [2.05, 6.07, 31.95], [6.64, 6.07, 31.88], [0.89, 4.05, 30.02], [5.64, 6.18, 29.63], [3.24, 6.12, 29.9], [4.44, 4.17, 27.9], [1.7, 5.91, 28.01], [6.64, 7.11, 27.62], [0.91, 8.06, 37.83], [5.59, 10.04, 38.1], [3.18, 10.04, 38.1], [4.39, 8.06, 36.03], [2.1, 10.04, 36.01], [6.67, 10.04, 36.01], [0.91, 8.06, 33.96], [5.54, 10.04, 33.97], [3.23, 10.04, 33.97], [4.39, 8.05, 31.93], [2.08, 10.07, 31.96], [6.69, 10.04, 31.97], [0.94, 8.09, 30.14], [5.49, 10.03, 29.92], [3.12, 10.02, 29.83], [3.9, 8.11, 27.63], [1.79, 10.28, 27.81], [6.55, 9.52, 27.9], [0.91, 0.14, 37.83], [5.59, 2.12, 38.1], [3.18, 2.11, 38.1], [4.39, 0.13, 36.03], [2.1, 2.12, 36.01], [6.67, 2.12, 36.01], [0.91, 0.14, 33.96], [5.54, 2.11, 33.97], [3.23, 2.12, 33.97], [4.36, 0.13, 31.92], [2.15, 2.12, 31.87], [6.73, 2.11, 31.98], [0.85, 0.14, 30.09], [5.47, 2.1, 29.98], [3.06, 2.07, 29.57], [4.46, 0.05, 27.91], [1.53, 0.72, 27.21], [6.68, 2.12, 27.98]], "relaxed_positions_A": [[5.65, 4.47, 7.09], [4.53, 10.28, 7.02], [3.22, 6.56, 6.7], [1.22, 0.95, 8.62], [2.49, 6.73, 8.25], [6.74, 4.22, 8.19], [3.51, 10.29, 8.21], [0.46, 2.47, 7.87], [2.83, 8.71, 8.41], [1.06, 5.39, 8.01], [2.18, 11.52, 7.72], [2.55, 1.63, 9.67], [0.97, 7.41, 9.69], [6.91, 0.14, 9.64], [3.63, 5.9, 9.52], [4.41, 10.78, 9.67], [5.96, 4.43, 9.75], [5.76, 11.17, 11.04], [4.68, 5.32, 11.0], [0.19, 7.84, 11.05], [3.41, 1.96, 11.19], [6.76, 9.56, 10.94], [3.6, 3.61, 11.2], [5.64, 6.99, 11.1], [4.86, 1.13, 11.2], [5.87, 4.49, 12.4], [4.56, 10.44, 12.4], [3.48, 5.94, 12.41], [0.0, 0.0, 12.41], [1.08, 7.39, 12.42], [2.4, 1.45, 12.42], [1.1, 0.69, 13.8], [2.38, 6.64, 13.8], [6.76, 4.11, 13.8], [3.67, 10.05, 13.8], [0.18, 2.42, 13.8], [3.3, 8.37, 13.8], [1.27, 4.99, 13.8], [2.21, 10.93, 13.8], [2.4, 1.45, 15.17], [1.08, 7.39, 15.17], [0.0, 0.0, 15.18], [3.48, 5.94, 15.18], [4.56, 10.44, 15.19], [5.87, 4.49, 15.19], [5.85, 11.19, 16.57], [4.57, 5.25, 16.57], [0.19, 7.78, 16.57], [3.28, 1.84, 16.57], [6.77, 9.46, 16.57], [3.65, 3.52, 16.57], [5.68, 6.9, 16.57], [4.74, 0.95, 16.57], [5.87, 4.49, 17.94], [4.56, 10.44, 17.94], [3.48, 5.94, 17.95], [0.0, 0.0, 17.95], [1.08, 7.39, 17.96], [2.4, 1.45, 17.96], [1.1, 0.69, 19.34], [2.38, 6.64, 19.34], [6.76, 4.11, 19.34], [3.67, 10.05, 19.34], [0.18, 2.42, 19.34], [3.3, 8.37, 19.34], [1.27, 4.99, 19.34], [2.21, 10.93, 19.34], [2.37, 1.46, 20.73], [1.07, 7.37, 20.75], [0.04, 0.05, 20.82], [3.44, 6.04, 20.83], [4.58, 10.44, 20.73], [5.84, 4.57, 20.71], [5.79, 11.17, 22.05], [4.64, 5.26, 22.06], [0.21, 7.83, 22.13], [3.3, 1.89, 22.07], [6.8, 9.5, 22.12], [3.65, 3.57, 22.05], [5.72, 6.9, 22.28], [4.72, 0.95, 22.12], [5.92, 4.37, 23.38], [4.5, 10.29, 23.41], [3.56, 5.78, 23.72], [6.66, 11.85, 23.71], [1.21, 7.53, 23.58], [2.4, 1.56, 23.56], [1.08, 0.74, 24.61], [2.32, 6.58, 24.75], [6.59, 4.09, 24.89], [3.57, 10.06, 24.79], [0.2, 2.43, 24.98], [3.33, 8.3, 25.23], [1.01, 5.2, 25.05], [2.1, 10.93, 24.62], [2.63, 6.38, 26.76], [4.34, 10.67, 26.18], [5.39, 4.39, 26.03], [1.18, 4.12, 37.94], [5.87, 6.1, 38.21], [3.45, 6.1, 38.21], [4.66, 4.12, 36.13], [2.38, 6.1, 36.12], [6.94, 6.1, 36.12], [1.19, 4.12, 34.07], [5.82, 6.1, 34.08], [3.5, 6.1, 34.08], [4.67, 4.14, 32.11], [2.4, 6.09, 32.0], [7.0, 6.1, 32.04], [1.16, 4.07, 30.16], [5.74, 6.13, 30.04], [3.33, 6.12, 29.81], [4.77, 4.12, 28.09], [1.59, 5.91, 28.04], [6.48, 6.98, 27.96], [1.18, 8.08, 37.94], [5.87, 10.06, 38.21], [3.45, 10.06, 38.21], [4.66, 8.08, 36.13], [2.38, 10.06, 36.12], [6.94, 10.07, 36.12], [1.19, 8.08, 34.07], [5.82, 10.06, 34.08], [3.5, 10.07, 34.08], [4.59, 8.08, 32.07], [2.39, 10.1, 32.05], [7.0, 10.06, 32.08], [1.11, 8.11, 30.23], [5.68, 10.06, 30.13], [3.3, 10.06, 29.82], [3.84, 8.23, 27.43], [1.75, 10.11, 27.98], [6.5, 9.4, 28.06], [1.18, 0.16, 37.94], [5.87, 2.14, 38.21], [3.45, 2.13, 38.21], [4.66, 0.16, 36.13], [2.38, 2.14, 36.12], [6.94, 2.14, 36.12], [1.19, 0.16, 34.07], [5.82, 2.14, 34.08], [3.5, 2.14, 34.08], [4.69, 0.12, 32.15], [2.51, 2.14, 31.87], [7.04, 2.12, 32.09], [1.13, 0.18, 30.22], [5.63, 2.11, 30.15], [2.55, 2.12, 28.41], [4.69, 0.03, 28.01], [1.33, 0.45, 27.23], [6.98, 2.19, 28.19]], "largest_force_eV_per_A": 0.062}, "notes_on_the_results": {"warnings": ["TaVO₅'s bare levels, and so the dipole, are those of its partly filled plane, and may be far from a real surface's. So may the line-up, where the crystals hardly bond.", "The Fermi level has reached r²SCAN's own conduction band, whose carriers hold it back, so the barriers are less sure. The edges are read just behind the relaxed atoms.", "A negative barrier's size isn't reliable, since the edges were corrected after the charge had settled, and the k-mesh misses the band's extremum. It means that there is little or no barrier, and that the other is about the gap.", "The joined cell has rearranged, moving an atom of Si in YSi₂ by 2.1 Å, and another search could end elsewhere."]}, "run_times": ["structure search with the learned potential PET-MAD and D3 (152 atoms): 307 s on 16 vCPUs (Intel Xeon).", "r²SCAN+rVV10 potentials and edges of a bulk crystal in our DFT code (28 atoms): 12 s on 16 vCPUs (Intel Xeon).", "HSE06 band edges of a bulk crystal in our DFT code (28 atoms): 8 s on 60 vCPUs (AMD EPYC).", "r²SCAN+rVV10 relaxation of a slab in our DFT code, 3 runs (54 to 152 atoms): 39 to 880 s each on 16 vCPUs (Intel Xeon).", "r²SCAN+rVV10 single point of a slab in our DFT code (152 atoms): 157 s on 60 vCPUs (AMD EPYC).", "r²SCAN+rVV10 single point of a slab in our DFT code, 2 runs (54 to 98 atoms): 98 to 317 s each on 16 vCPUs (Intel Xeon)."]}